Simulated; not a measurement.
{"film": "amorphous In–Ga–Zn oxide (In:Ga:Zn = 2:1:1)", "defect": "one added Cl", "series": "Added Cl atoms in amorphous In–Ga–Zn oxide (In:Ga:Zn = 2:1:1), from site to site", "method": "Plane-wave PAW DFT in our DFT code, at the one k-point (¼, ¼, ¼) and at the film's own fixed lattice. r²SCAN found the structures, with the middle of a smooth cutoff at 330 eV in the searches and then at 540 eV. HSE06, DD-PBE0 and HISS are single points at those structures, at 510 eV. DD-PBE0 has 1/ε∞ = 0.267 of exact exchange, by the film's calculated ε∞, and HISS is a double range-separated hybrid. An even number of electrons was relaxed without spin, and then tested for a lower magnetic state in r²SCAN, but not in the hybrids. \"HSE06, relaxed\" is no single point, but has each structure converged again in HSE06. At each charge DFT relaxed starting structures about the site. Where a first round of those gave a form of the wanted sort, with an even number of electrons, a learned potential proposed more. The lowest form of that sort was taken, which needn't be the lowest in the cell. Where hops were searched, it then settled, step by step, into any lower minimum that it reaches with its charge kept, either over less than 0.2 eV or, if that minimum is no hop away, by a way no higher than its lowest hop. The film wasn't annealed about it. Only the ion Cl⁻ was searched, between the film's atoms or in the place of an O that it pushes out. The first starts lay within about 3.5 Å of the chosen O, and were followed wherever they relaxed to. A hop moves the defect by over 1.5 Å, or changes which anions are bonded to each other. It keeps its charge all the way, and in r²SCAN has a barrier back of at least 0.15 eV. Ways on which the charge leaves for a band weren't aimed at, and don't count. A move of under 2.5 Å counts only if the ion both loses a metal and gains one. Changing places with an O was hardly searched. A hop may only cross the void that it's in, and leaving that can take several times as much, so the lowest doesn't show how mobile it is. A hop's barrier is r²SCAN's highest saddle over the start, with no zero-point energy or correction for images. Where it has several, those within 0.1 eV of that one were tested too, and some lower ones, as where its prefactor is large. Its rate adds the waiting time over any of them that lengthens the wait by a quarter or more in some method. An untested one may still be the slowest. A rate is along that one way, and counts no time in any minimum but the start. A hop's end may fall further. A single hop may be undone, so these aren't the activation energies of diffusion. Climbing-image nudged elastic bands (NEBs) ran towards the likeliest neighbouring minima. A saddle was sought at each hump, and any that converged was relaxed down both sides, until saddles, or NEBs with no hump, joined the two ends, or a few rounds had run. The lowest hops found are given, with each sort of end in turn. Rates are from harmonic transition-state theory with quantum modes and no thermal expansion, times Skodje and Truhlar's tunnelling factor for a parabolic barrier. A prefactor is one saddle's rate divided by exp(−barrier/kT), so it includes the zero-point energy, which the barrier leaves out. Every method's rate has r²SCAN's prefactor, in which any other mode within 15 cm⁻¹ of zero counts as 15. The modes are the whole cell's, at the lower cutoff. Structures and charges are r²SCAN's. A way that was still unjoined after a few rounds of NEBs was dropped, unless those put it under every joined hop, in which case more were run. In, Ga and Zn count as bonded to O, F or N within 2.65, 2.35 and 2.5 Å, and to Cl within 0.35 more. Two anions are bonded within 2.1 Å, or 2.3 with Cl. A metal's count of O leaves out an added O₂. Its bond to O is broken or made if it passes that length by 0.15 Å on both sides.", "film's_making": "The film is modelled by 8 cubic, periodic and stoichiometric cells of 171 atoms, with no surface and no hydrogen of their own. A learned potential cooled each from a melt, at 10 K/ps from 1,900 to 700 K, at no pressure. r²SCAN relaxed the cells to zero pressure, though a cube keeps a shear stress of about 1 GPa, and aged them: it put a vacancy (neutral, and +2) or a proton at each O, or a hydride beside each metal atom, relaxed, undid that and relaxed again, and kept any form that was over 0.04 eV lower with no O–O or metal–metal bond. A wider search can still find lower ones. A sputtered or ALD film isn't made so, and its structure may differ.", "known_errors": "At 14 sites of seven such defects in two compositions, r²SCAN's search was repeated with about twice the starts and paths. Two, of F and Cl in an O's place, found lower starts and hadn't ended. Of the others' 14 lowest barriers, eight stayed within 0.05 eV, and six fell, by 3 to 23%, so a lower hop is often missed. Converged again in cells four times as large, in r²SCAN at the lower cutoff, 13 barriers moved by 0.06 eV (root mean square; 4% of their mean), and one of them by about 20%. Another, which moves 26 atoms, didn't converge there. At the same structures, 94 r²SCAN barriers, none of them O₂'s, differed in VASP by 0.05 eV (root mean square; 4% of their mean), and the oxide ion's by 9%. Against the RPA at the same structures, 131 barriers of F, Cl, N₂ and the oxide ion differed by 8% in r²SCAN, 4% in HSE06, 5% in DD-PBE0 and 14% in HISS (root mean squares, over their mean of 1.3 eV). These defects' prefactors weren't tested, and nor was the harmonic approximation.", "lab_check": "We know of no measured barrier or rate that is surely this defect's, so these values are unchecked.", "cell": {"atoms": "In36 Ga18 Zn18 O99", "side_Å": 13.0, "film's_density_g/cm³": 6.1}, "site": "cell 3, site 146, an O that was chosen at random, apart from its cell's others", "charges": [{"charge": "−1", "start": {"it_is": "a chloride ion", "its_anions": [{"atom": "Cl", "its_metals_(and_how_many_O_each_has)": "Zn at 2.42 Å (3 O), In at 2.55 Å (5 O), Zn at 2.69 Å (4 O)", "Bader_charge_e": -0.66}]}, "search": "42 relaxations at neighbouring places, 43 NEBs and 33 saddles, some of which may be the same", "hops": [{"hop": "Cl moves to another place", "its_move_Å": 2.02, "its_metals": {"kept": "InZn", "lost": "Zn", "gained": "Ga"}, "saddles_on_the_way": 3, "film's_change": {"furthest_move": "O by 2.04 Å", "move_over_0.5_Å": "9 O, 1 Cl, 2 Zn, 1 In and 1 Ga", "bonds_broken": "3 In–O, 1 Ga–O and 4 Zn–O", "bonds_made": "3 In–O, 2 Ga–O and 3 Zn–O"}, "saddle": {"its_unstable_mode_moves_most": "Cl", "its_anions": [{"atom": "Cl", "its_metals_(and_how_many_O_each_has)": "Zn at 2.54 Å (4 O), In at 2.63 Å (5 O)", "Bader_charge_e": -0.69}], "atoms_within_3.5_Å_of_the_moving_Cl_xyz": "Cl 0.00 0.00 0.00; Zn -0.59 0.54 -2.42; In -1.40 1.97 1.04; Ga -0.19 -2.42 1.20; O -1.68 1.77 -1.24; O 1.54 -1.78 1.43; O 0.37 1.79 2.24; O 1.11 -0.48 -2.66; O -0.73 -2.85 -0.56; In 1.41 -0.06 2.67; O -0.47 -1.17 3.07; O -2.71 0.62 1.94; In 0.26 -2.45 -2.37", "imaginary_wavenumber_cm⁻¹": 76}, "end": {"it_is": "a chloride ion", "its_anions": [{"atom": "Cl", "its_metals_(and_how_many_O_each_has)": "Ga at 2.39 Å (4 O), Zn at 2.64 Å (4 O), In at 2.70 Å (5 O)", "Bader_charge_e": -0.68}]}, "end_over_the_start_eV": {"r²SCAN": 1.29, "HSE06": 1.41, "DD-PBE0": 1.44, "HISS": 1.67, "HSE06, relaxed": 1.4}, "barrier_eV": {"r²SCAN": 1.47, "HSE06": 1.59, "DD-PBE0": 1.63, "HISS": 1.89}, "barrier's_range_across_methods": {"eV": 0.42, "percent_of_their_mean": 25}, "zero-point_change_eV": -0.09, "rates": {"100 °C": {"prefactor_THz": 850.0, "log10_of_the_rate_per_second": {"r²SCAN": -4.9, "HSE06": -6.5, "DD-PBE0": -7.0, "HISS": -10.6}, "range_in_decades": 5.7}, "250 °C": {"prefactor_THz": 570.0, "log10_of_the_rate_per_second": {"r²SCAN": 0.6, "HSE06": -0.6, "DD-PBE0": -0.9, "HISS": -3.4}, "range_in_decades": 4.0}, "400 °C": {"prefactor_THz": 480.0, "log10_of_the_rate_per_second": {"r²SCAN": 3.7, "HSE06": 2.8, "DD-PBE0": 2.5, "HISS": 0.5}, "range_in_decades": 3.1}}, "notes": ["At the saddle, a run in relaxed HSE06 failed.", "Much of the cell rearranges on the way, so its barrier and prefactor may depend strongly on the cell's size."]}, {"hop": "Cl changes places with an O", "its_move_Å": 3.32, "its_metals": {"kept": "In", "lost": "Zn2", "gained": "Zn2"}, "saddles_on_the_way": 3, "film's_change": {"furthest_move": "Cl by 3.32 Å", "move_over_0.5_Å": "1 Cl, 8 O, 1 Ga, 2 Zn and 2 In", "bonds_broken": "5 In–O, 1 Ga–O and 5 Zn–O", "bonds_made": "4 In–O, 3 Ga–O and 3 Zn–O"}, "saddle": {"its_unstable_mode_moves_most": "Cl", "its_anions": [{"atom": "Cl", "its_metals_(and_how_many_O_each_has)": "Zn at 2.37 Å (3 O), In at 2.49 Å (5 O)", "Bader_charge_e": -0.67}], "atoms_within_3.5_Å_of_the_moving_Cl_xyz": "Cl 0.00 0.00 0.00; Zn -1.14 -0.19 -2.07; In 0.70 2.30 0.64; O -1.70 -1.78 -1.14; O -0.58 1.51 2.20; O 1.15 2.19 -1.42; Ga 1.77 -1.99 1.05; O 1.28 -2.52 -0.70; Ga -0.53 -2.92 -0.27; Zn -2.33 1.11 1.62; O 0.06 -2.81 1.52; Zn 1.63 0.82 -2.64; O 1.55 -0.82 2.76; O 0.47 -0.77 -3.20; Ga -0.20 -0.47 3.33", "imaginary_wavenumber_cm⁻¹": 60}, "end": {"it_is": "a chloride ion", "its_anions": [{"atom": "Cl", "its_metals_(and_how_many_O_each_has)": "Zn at 2.30 Å (3 O), Zn at 2.35 Å (4 O), In at 2.58 Å (5 O)", "Bader_charge_e": -0.64}]}, "end_over_the_start_eV": {"r²SCAN": 1.26, "HSE06": 1.15, "DD-PBE0": 1.15, "HISS": 1.08, "HSE06, relaxed": 1.15}, "barrier_eV": {"r²SCAN": 1.94, "HSE06": 1.9, "DD-PBE0": 1.92, "HISS": 2.01}, "barrier's_range_across_methods": {"eV": 0.11, "percent_of_their_mean": 6}, "zero-point_change_eV": -0.02, "rates": {"100 °C": {"prefactor_THz": 8.6, "log10_of_the_rate_per_second": {"r²SCAN": -13.3, "HSE06": -12.8, "DD-PBE0": -13.0, "HISS": -14.3}, "range_in_decades": 1.5}, "250 °C": {"prefactor_THz": 8.0, "log10_of_the_rate_per_second": {"r²SCAN": -5.8, "HSE06": -5.4, "DD-PBE0": -5.6, "HISS": -6.5}, "range_in_decades": 1.1}, "400 °C": {"prefactor_THz": 7.8, "log10_of_the_rate_per_second": {"r²SCAN": -1.6, "HSE06": -1.4, "DD-PBE0": -1.5, "HISS": -2.2}, "range_in_decades": 0.8}}, "notes": ["At the saddle, relaxing in HSE06 led to another structure, with a move of 0.7 Å, so that has no value.", "Much of the cell rearranges on the way, so its barrier and prefactor may depend strongly on the cell's size."]}], "barriers_of_the_other_hops_that_were_found,_in_r²SCAN_at_the_lower_cutoff_eV": [2.9, 3.26, 3.29], "notes": ["While its hops were searched, it settled 0.46 eV under the first search's lowest form, in r²SCAN, and they start from there."]}], "note_on_the_runs": "A run of rough relaxations has up to four, with the time of all and the steps of the longest.", "run_times": ["rough r²SCAN relaxations of a search, in our DFT code, 12 runs (172 atoms): 226 to 3,124 s each on 4 vCPUs (AMD EPYC, Intel Xeon).", "rough r²SCAN bands, with their saddles and descents, in our DFT code, 43 runs (172 atoms): 181 to 5,531 s each on 4 vCPUs (AMD EPYC, AMD EPYC 9755, Intel Xeon).", "r²SCAN saddle search and single point, in our DFT code, 2 runs (172 atoms): 320 to 570 s each on 8 vCPUs (AMD EPYC 9755, Intel Xeon).", "single points in HSE06, DD-PBE0, HISS, with the search for lower states, in our DFT code, 4 runs (172 atoms): 40 to 44 s each on one H100.", "r²SCAN relaxation and single point, in our DFT code, 2 runs (172 atoms): 238 to 279 s each on 8 vCPUs (AMD EPYC 9755).", "HSE06 relaxation and single point, in our DFT code, 2 runs (172 atoms): 24 s each on one H100.", "the whole cell's rough r²SCAN force constants, by finite differences, in our DFT code, 3 runs (172 atoms): 188 to 196 s each on one H100.", "HSE06 saddle search and single point, in our DFT code (172 atoms): 70 s on one H100."]}